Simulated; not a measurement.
{"reaction": "SiH2I2 + SiCl3 → SiH2I + SiCl3I", "what": "Abstraction in the gas: SiCl3 takes I from Si.", "about": "One reaction of two uncharged molecules in the gas. The first is a precursor for atomic layer or chemical vapour deposition, a fragment of one or the product of its earlier exchanges, and the other a co-reactant, etchant, by-product or radical that it may meet. Such reactions run where doses overlap, and are only analogues of those on a surface. The reaction was listed by rule, so the same pair may react faster in another way, and its molecules may never have been made. Each is taken as a monomer, though some, such as BH3 and many of Al's, dimerise. Formulas show which atoms are joined, and no multiple bonds.", "method": {"program": "PySCF 2.15.1, in Gaussian basis sets with density fitting. Elements beyond Kr have scalar-relativistic core potentials, and lighter ones no relativity.", "search": "The learned potential OrbMol-v2 searched each molecule's shapes, conformers and spins. It sought the path from random guesses with the bonds half made, and by drawing the free molecules together, and followed each saddle down on both sides. Isomers of one complex are taken to interconvert freely.", "structures": "The lowest few forms of each molecule and the lowest path's saddles were relaxed in ωB97X-D3(BJ), in def2-TZVP with def2-SVP on C and H. So were that path's intermediates, and the reactants' complex and the deepest one where the potential binds them by over 34 kJ/mol, in one whole spin. That functional also gave the harmonic vibrations (by finite differences), the dipoles, the Mayer bond orders and the Hirshfeld charges, whose free atoms are spherical, spin-restricted Hartree–Fock ones.", "energies": "Single points on those structures in def2-TZVPD, with no counterpoise correction. ωB97M-V is the main method, and each molecule has the spin that is lowest in it. Open shells are unrestricted, and so is a singlet saddle, pair's complex or molecule with a partly filled d shell, where ωB97X-D3(BJ) finds that lower. Those states were tested for stability only in that functional, from which the others start. The d⁰ molecules of Cr, Ru and Os were tested too, unless a doubt says otherwise, but are taken as open shells only where all four functionals prefer that by 8 kJ/mol or more, since exact exchange favours it. Other singlet molecules are restricted and untested. r²SCAN has no exact exchange, and usually puts barriers too low. Spin–orbit coupling is left out, but for the levels of free O, OH and halogen atoms, which are from separate first-order PBE0 runs in our DFT code.", "CCSD(T)": "On restricted Hartree–Fock orbitals with a frozen core, in def2-TZVPP, plus MP2's change on going to def2-QZVPP. It isn't extrapolated to a complete basis. Transition metals' outer s and p shells, and the d shells of Ga to Br and In to I, are correlated in these valence bases with no counterpoise correction, which overbinds their saddles and complexes (by up to 26 kJ/mol, or 39%, in a few tests in MP2).", "thermal_terms": "Ideal gases at 1 bar, of rigid rotors with unscaled harmonic vibrations, each in one conformer. The entropy of modes under about 100 cm⁻¹ is damped by Grimme's formula. All the methods share these terms.", "rates": "Transition-state theory from the free reactants over each saddle, with Eckart's tunnelling. That is in series with their meeting, as hard spheres 5 Å across, and with the products' parting, by detailed balance with such a meeting (or for a single product, with its falling apart at kT/h). They're forward rates, in the limit of high pressure, with any complex in a steady state. An error of 10 kJ/mol changes one eightfold at 300 °C. The shared entropies' error can be tenfold too, and isn't in the spread."}, "known_errors": ["Against measurements on small molecules, ωB97M-V missed three of our five marks. Its reaction enthalpies are off by 7 kJ/mol on average (8%) in 27 cases with no transition metal, which passed, and by 20 (24%) in 14 with one, which missed. Its 16 rates of abstraction are off threefold on average, which passed. Its 12 other rates are off twentyfold, and their changes between like cases by 106%, which missed. The worst are its only two of transition metals: Ti(NMe2)4 with NH3 is ten million times too slow, for no known reason, and Fe(CO)4 with H2, which changes spin, 20,000 times too fast. Its 20 activation energies are off by 7 kJ/mol (42%), which missed. In that order CCSD(T), which lacks that Ti case, is off by 6%, 16%, elevenfold, eightfold and 21%. Four more cases have no calculated rate. Nearly all the rates are of silanes and germanes, and none is of Mo, W, Ru, Rh or Ir, nor of an exchange between centres, a silylation, an addition to an oxo or a transfer of O.", "In 47 random cases with a rate, most of them small, a separate search from other random starts gave one over ten times higher in 1 (2%), by 300,000 times, and over ten times lower in 2.", "DFT refines only the potential's lowest saddle for a stage, unless that fails. "], "molecules": {"SiH2I2": {"spin": "singlet", "reacting_bonds": ["Si–I 2.41 Å, order 1.18"], "charges_e": ["Si +0.24"], "dipole_D": 0.84, "symmetry_number": 2}, "SiCl3": {"spin": "doublet", "dipole_D": 0.59, "symmetry_number": 3}, "SiH2I": {"spin": "doublet", "dipole_D": 0.9, "symmetry_number": 1}, "SiCl3I": {"spin": "singlet", "reacting_bonds": ["Si–I 2.39 Å, order 1.24"], "charges_e": ["Si +0.29"], "dipole_D": 0.48, "symmetry_number": 3}}, "reaction_enthalpy_at_298_K_kJ_mol": {"ωB97M-V": -2.6, "PW6B95-D3(BJ)": 1.2, "PBE0-D3(BJ)": 0.2, "r²SCAN-D4": 1.0, "CCSD(T)": -3.2, "range": "4.4 kJ/mol, of values near zero", "signs": "too near zero to tell"}, "of_which_zero_point_kJ_mol": -4.0, "reaction_entropy_at_298_K_J_mol_K": -0.3, "ωB97M-V_reaction_free_energy_at_1_bar_kJ_mol": {"100 °C": -2.6, "200 °C": -2.7, "300 °C": -2.8, "400 °C": -3.0}, "paths": [{"whole_spin": "doublet", "tries": 240, "path": "The lowest found. A lower one may exist.", "stages": [{"saddle_between": "the reactants' complex and the products' complex, by descents in DFT", "imaginary_mode_cm-1": "122i", "enthalpy_over_the_free_reactants_at_298_K_kJ_mol": {"ωB97M-V": 16.1, "PW6B95-D3(BJ)": 4.4, "PBE0-D3(BJ)": -0.9, "r²SCAN-D4": -0.5, "CCSD(T)": 11.7, "range": "17.0 kJ/mol, of values near zero", "signs": "too near zero to tell"}, "of_which_zero_point_kJ_mol": -1.8, "entropy_at_298_K_J_mol_K": -150.2, "parting": ["Si–I 2.65 Å, order 0.70"], "forming": ["Si–I 2.62 Å, order 0.79"], "charge_on_the_first_reactants_atoms_e": 0.02, "spin_on_them": 0.58, "structure_Å": "I 0.00 0.00 0.00; Si 0.14 -1.71 -1.69; H -1.19 -2.33 -1.88; H 1.15 -2.72 -1.30; I 0.89 -0.69 -4.01; Cl 3.39 -1.03 -6.88; Si 1.61 -0.14 -6.47; Cl 0.21 -0.86 -7.76; Cl 1.79 1.87 -6.74"}]}], "rates": {"°C": [100, 200, 300, 400], "log10_rate_constant_cm3_per_molecule_and_s": {"ωB97M-V": [-16.7, -16.2, -15.9, -15.6], "PW6B95-D3(BJ)": [-15.1, -14.9, -14.8, -14.7], "PBE0-D3(BJ)": [-14.3, -14.3, -14.3, -14.3], "r²SCAN-D4": [-14.4, -14.4, -14.4, -14.3], "CCSD(T)": [-16.1, -15.7, -15.5, -15.3], "range": [2.4, 1.9, 1.6, 1.3]}, "ωB97M-V_log10_chance_per_collision": [-7.1, -6.6, -6.3, -6.1], "ωB97M-V_limited_at_300_°C_by": "a saddle", "ωB97M-V_tunnelling_factor_at_the_highest_saddle": [1.0, 1.0, 1.0, 1.0]}, "run_times": ["search over shapes, conformers and spins, with the learned potential OrbMol-v2, 4 runs (4 to 5 atoms): 11 to 13 s each on 4 vCPUs (AMD EPYC).", "ωB97X-D3(BJ) relaxations and vibrations, and single points in four functionals, in PySCF, 3 runs (4 to 5 atoms): 69 to 217 s each on 4 vCPUs (AMD EPYC, Intel Xeon).", "ωB97X-D3(BJ) relaxations and vibrations, and single points in four functionals, in PySCF (5 atoms): 157 s on 8 vCPUs (AMD EPYC).", "search for a reaction's path, with the learned potential OrbMol-v2, 2 runs (9 atoms): 135 to 265 s each on 16 vCPUs (AMD EPYC).", "ωB97X-D3(BJ) saddle search and vibrations, and single points in four functionals, in PySCF (9 atoms): 5,109 s on 8 vCPUs (Intel Xeon).", "CCSD(T) in a triple-zeta basis, and MP2 in that and a quadruple-zeta one, in PySCF (9 atoms): 9,610 s on 32 vCPUs (Intel Xeon).", "CCSD(T) in a triple-zeta basis, and MP2 in that and a quadruple-zeta one, in PySCF, 3 runs (4 to 5 atoms): 122 to 537 s each on 8 vCPUs (AMD EPYC).", "CCSD(T) in a triple-zeta basis, and MP2 in that and a quadruple-zeta one, in PySCF (4 atoms): 97 s on 4 vCPUs (Intel Xeon)."]}